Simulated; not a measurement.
{"material": "Fm-3m ZrO₂(110) on Fm-3m RbCl(100)", "family": "junctions of semiconductors and insulators", "design": {"substrate": "RbCl", "film": "ZrO2 Fm-3m", "fit": 1}, "method": "One abrupt interface between two stoichiometric slabs in vacuum, at 0 K, with the film strained to the substrate. Indices are on the axes of each space group's standard setting. Each crystal was relaxed beforehand in r²SCAN+rVV10 in VASP. The learned potential PET-MAD ranked its faces and endings, and with D3 chose the arrangement, and but for magnetic metals and some other magnets set the film's thinning and inner displacements and each slab's far face, which DFT holds as they are. r²SCAN+rVV10 in our DFT code (PAW, 480 eV, dipole correction) relaxed up to 6 Å on each side of the interface, and the same atoms of each slab alone, for up to three pairs of endings. The values are those of the pair with the highest work of separation less the cost of its two cuts, which is the potential's less what the bare slabs gain in DFT. Band edges are those of the unstrained bulk crystals in HSE06, plus any spin–orbit shift from r²SCAN in VASP, lined up by the atoms' potentials in each slab's middle, and followed to the interface along any field there.", "check_against_measurements": {"summary": "The valence offsets were compared with published measurements on 103 pairs, whatever face was measured, and the conduction offsets on 40, many of them derived from measured gaps. They were 0.91 and 0.93 eV off (root mean square). Half of the valence offsets were within 0.38 eV, but 19 missed by over 1 eV, and the worst by 3.9 eV. Sorted afterwards, those with a face that is said to be made neutral by a partly filled plane, or with a warning of a field, did no better than predicting no change, and those with a gap of over 6 eV were about 1.2 eV off. The work and the dipole are unchecked. About a fifth of the library was added after this comparison: most of its magnets, ordered alloys and semimetals, every crystal of over 24 atoms, and those with Pr, Nd or a noble gas.", "properties": {"valence offset": {"bar": "missed, with a mean error in a change of 0.92 eV, against a bar of 0.35 and 1.76 for predicting no change", "least_change_taken_as_resolved": "0.95 eV"}, "conduction offset": {"bar": "missed, with a mean error in a change of 0.70 eV, against a bar of 0.35 and 1.42 for predicting no change", "least_change_taken_as_resolved": "0.95 eV"}}}, "known_limit": "Our DFT code often warns that a k-mesh, which is shifted off Γ, lacks the crystal's symmetry. For 107 bulk crystals with that warning, the HSE06 gaps were within 0.1 eV of VASP's. Its effect on the slabs is untested.", "warnings": ["Nothing tests how far the two crystals would react in time, or whether this interface could be grown. Other faces, endings or oxygen contents can give very different values."], "caution": "Some of these results are doubtful; see the notes after them.", "substrate": {"formula": "RbCl", "space_group": "Fm-3m", "lattice_lengths_A": [6.553, 6.553, 6.553], "face": "(100)", "cells_in_the_ending": 1, "outer_planes_before_relaxing": "RbCl, RbCl at 3.3 Å", "on_the_relaxed_bare_face": "each element's outermost atom lies at a depth of 0.0 Å for Cl and 0.0 Å for Rb", "hse06_gap_eV": 6.29, "r2scan_rvv10_gap_without_spin_orbit_coupling_eV": 5.52, "spin_orbit_coupling_included": true, "bare_ionisation_energy_eV": 6.95, "bare_electron_affinity_eV": 0.65}, "film": {"formula": "ZrO2", "space_group": "Fm-3m", "lattice_lengths_A": [5.081, 5.081, 5.081], "face": "(110)", "cells_in_the_ending": 1, "outer_planes_before_relaxing": "ZrO₂, ZrO₂ at 1.8 Å", "on_the_relaxed_bare_face": "each element's outermost atom lies at a depth of 0.0 Å for O and 0.4 Å for Zr", "note": "The lattice lengths are the unstrained crystal's, and the bare levels the strained film's.", "hse06_gap_eV": 5.0, "r2scan_rvv10_gap_without_spin_orbit_coupling_eV": 3.89, "spin_orbit_coupling_included": true, "bare_ionisation_energy_eV": 7.13, "bare_electron_affinity_eV": 2.13}, "fit": "6 cells of ZrO₂(110) on 5 of RbCl(100), with [1-10] along [01-3], in 107.4 Å² and 258 atoms; the film is strained by +2.0% and −3.9% in the plane and +2.1% along its normal", "values": {"valence_offset_eV": 0.8, "conduction_offset_eV": -0.5, "work_of_separation_J_per_m2": 0.45, "shortest_distance_across_A": 2.73, "interface_dipole_eV": 0.98, "alignment": "straddling (type I), with the lower conduction edge in ZrO₂ and the higher valence edge in ZrO₂"}, "standard_errors": {}, "definitions": {"valence_offset_eV": "The film's valence edge less the substrate's.", "conduction_offset_eV": "The film's conduction edge less the substrate's.", "work_of_separation_J_per_m2": "The energy to part the interface into two relaxed slabs, with the film still strained.", "shortest_distance_across_A": "The shortest distance between an atom of the substrate and one of the film.", "interface_dipole_eV": "How far joining raises the film's levels against the substrate's, from where a common vacuum level puts them."}, "search": ["the learned potential PET-MAD, with D3's dispersion, relaxed 32 placings, and has a work of separation of 0.49 J/m² for this one", "RbCl ends, before relaxing and in one cell of its face, in RbCl, RbCl at 3.3 Å", "ZrO₂ ends, before relaxing and in one cell of its face, in ZrO₂, ZrO₂ at 1.8 Å"], "other_endings": [], "bonding": "shortest distance across 2.73 Å (Zr–Cl, the film's atom first); contacts within 1.17 times their covalent radii and 0.7 Å of both atoms' shortest: Zr–Cl 3.7 per nm² at 2.73–2.91 Å, O–Rb 11.2 per nm² at 2.75–3.28 Å, Zr–Rb 1.9 per nm² at 3.34–3.47 Å", "structure": {"cell_A": [[4.634, 9.268, 0.0], [-9.268, 4.634, 0.0], [0.0, 0.0, 51.2]], "symbols": "Rb Cl Rb Cl Rb Cl Rb Cl Rb Cl Rb Cl Rb Cl Rb Cl Rb Cl Rb Cl Rb Cl Rb Cl Rb Cl Rb Cl Rb Cl Rb Cl Rb Cl Rb Cl Rb Cl Rb Cl Rb Cl Rb Cl Rb Cl Rb Cl Rb Cl Rb Cl Rb Cl Rb Cl Rb Cl Rb Cl Zr O O Zr O O Zr O O Zr O O Zr O O Zr O O Zr O O Zr O O Zr O O Zr O O Zr O O Zr O O Zr O O Zr O O Zr O O Zr O O Zr O O Zr O O Zr O O Zr O O Zr O O Zr O O Zr O O Zr O O Zr O O Zr O O Zr O O Zr O O Zr O O Zr O O Zr O O Zr O O Zr O O Zr O O Zr O O Zr O O Zr O O Zr O O Zr O O Zr O O Zr O O Zr O O Zr O O Zr O O Zr O O Zr O O Zr O O Zr O O Zr O O Zr O O Zr O O Zr O O Zr O O Zr O O Zr O O Zr O O Zr O O Zr O O Zr O O Zr O O Zr O O Zr O O Zr O O Zr O O Zr O O Zr O O", "substrate_atoms": 60, "positions_from_the_learned_potential_A": [[-2.32, 6.95, 6.78], [-4.64, 4.64, 6.78], [-4.63, 4.64, 10.04], [-2.31, 6.96, 10.03], [-2.32, 6.95, 13.33], [-4.63, 4.63, 13.33], [-4.63, 4.63, 16.6], [-2.32, 6.95, 16.6], [-2.29, 6.98, 19.94], [-4.81, 4.83, 19.78], [-5.3, 5.26, 22.97], [-1.86, 7.68, 23.18], [-2.32, 11.59, 6.78], [-4.64, 9.27, 6.78], [-4.63, 9.28, 10.04], [-2.31, 11.59, 10.03], [-2.32, 11.58, 13.33], [-4.63, 9.27, 13.33], [-4.63, 9.27, 16.6], [-2.32, 11.58, 16.6], [-2.13, 11.45, 19.9], [-4.6, 9.23, 20.03], [-4.48, 9.15, 23.48], [-1.54, 11.34, 23.16], [-6.95, 6.95, 6.78], [-0.0, 0.0, 6.78], [-9.26, 4.64, 10.04], [-6.95, 6.96, 10.03], [-6.95, 6.95, 13.33], [0.0, 0.0, 13.33], [0.0, 0.0, 16.6], [-6.95, 6.95, 16.6], [-7.11, 7.06, 19.87], [-4.61, 13.79, 19.97], [-4.15, 13.03, 23.03], [-8.03, 6.9, 23.16], [2.31, 6.95, 6.78], [-0.0, 4.64, 6.78], [0.01, 4.64, 10.04], [2.32, 6.96, 10.03], [2.32, 6.95, 13.33], [0.0, 4.63, 13.33], [0.0, 4.63, 16.6], [2.32, 6.95, 16.6], [2.35, 6.84, 19.84], [-0.05, 4.7, 19.78], [-0.44, 4.96, 23.11], [2.4, 6.34, 23.09], [-2.32, 2.32, 6.78], [-0.0, 9.27, 6.78], [0.01, 9.28, 10.04], [-2.31, 2.32, 10.03], [-2.32, 2.32, 13.33], [0.0, 9.27, 13.33], [0.0, 9.27, 16.6], [-2.32, 2.32, 16.6], [-2.33, 2.4, 19.86], [0.17, 9.2, 19.86], [1.04, 9.37, 23.2], [-2.94, 3.34, 22.76], [2.32, 5.69, 44.03], [-6.55, 8.19, 44.33], [-4.13, 6.98, 44.42], [-5.36, 7.6, 42.76], [-3.55, 8.62, 42.52], [-5.84, 9.77, 42.41], [-6.34, 10.02, 40.37], [-5.77, 7.8, 40.6], [-3.45, 6.64, 40.45], [-4.82, 7.32, 38.68], [-2.87, 8.28, 38.68], [-5.22, 9.46, 38.68], [-6.36, 10.03, 36.84], [-5.96, 7.89, 36.84], [-3.68, 6.75, 36.84], [-4.82, 7.32, 35.01], [-2.87, 8.28, 35.01], [-5.22, 9.46, 35.01], [-6.36, 10.03, 33.17], [-5.96, 7.89, 33.17], [-3.68, 6.75, 33.17], [-4.82, 7.32, 31.34], [-2.87, 8.28, 31.34], [-5.22, 9.46, 31.34], [-6.33, 10.01, 29.62], [-5.75, 7.79, 29.42], [-3.43, 6.63, 29.58], [-5.28, 7.56, 27.26], [-3.48, 8.51, 27.48], [-5.76, 9.76, 27.59], [2.39, 5.7, 25.93], [-6.38, 8.2, 25.65], [-4.04, 6.87, 25.54], [-2.31, 8.0, 44.03], [-1.91, 5.87, 44.33], [0.51, 4.66, 44.42], [-0.73, 5.28, 42.76], [1.09, 6.3, 42.52], [-1.21, 7.45, 42.41], [-1.7, 7.7, 40.37], [-1.13, 5.48, 40.6], [1.19, 4.33, 40.45], [-0.19, 5.01, 38.68], [1.76, 5.96, 38.68], [-0.59, 7.14, 38.68], [-1.73, 7.71, 36.84], [-1.33, 5.58, 36.84], [0.96, 4.44, 36.84], [-0.19, 5.01, 35.01], [1.76, 5.96, 35.01], [-0.59, 7.14, 35.01], [-1.73, 7.71, 33.17], [-1.33, 5.58, 33.17], [0.96, 4.44, 33.17], [-0.19, 5.01, 31.34], [1.76, 5.96, 31.34], [-0.59, 7.14, 31.34], [-1.7, 7.7, 29.62], [-1.1, 5.48, 29.44], [1.19, 4.32, 29.51], [-0.59, 5.2, 27.35], [1.18, 6.29, 27.48], [-1.12, 7.42, 27.59], [-2.18, 7.91, 25.9], [-1.78, 5.74, 25.76], [0.63, 4.61, 25.62], [0.78, 2.6, 44.03], [-8.09, 5.1, 44.33], [-5.67, 3.89, 44.42], [-6.9, 4.51, 42.76], [-5.09, 5.53, 42.52], [-7.38, 6.68, 42.41], [-7.88, 6.93, 40.37], [-7.31, 4.71, 40.6], [-4.99, 3.55, 40.45], [-6.36, 4.23, 38.68], [-4.42, 5.19, 38.68], [-6.77, 6.37, 38.68], [-7.91, 6.94, 36.84], [-7.51, 4.81, 36.84], [-5.22, 3.66, 36.84], [-6.36, 4.23, 35.01], [-4.42, 5.19, 35.01], [-6.77, 6.37, 35.01], [-7.91, 6.94, 33.17], [-7.51, 4.81, 33.17], [-5.22, 3.66, 33.17], [-6.36, 4.23, 31.34], [-4.42, 5.19, 31.34], [-6.77, 6.37, 31.34], [-7.86, 6.92, 29.61], [-7.27, 4.72, 29.43], [-4.98, 3.54, 29.54], [-6.8, 4.48, 27.31], [-4.97, 5.51, 27.55], [-7.31, 6.65, 27.55], [0.88, 2.52, 25.87], [-8.02, 4.97, 25.72], [-5.56, 3.94, 25.62], [-3.86, 4.92, 44.03], [-3.46, 2.78, 44.33], [-1.04, 1.57, 44.42], [-2.27, 2.19, 42.76], [-0.46, 3.21, 42.52], [-2.75, 4.36, 42.41], [-3.25, 4.61, 40.37], [-2.68, 2.39, 40.6], [-0.36, 1.24, 40.45], [-1.73, 1.92, 38.68], [0.22, 2.87, 38.68], [-2.13, 4.05, 38.68], [-3.28, 4.62, 36.84], [-2.87, 2.49, 36.84], [-0.59, 1.35, 36.84], [-1.73, 1.92, 35.01], [0.22, 2.87, 35.01], [-2.13, 4.05, 35.01], [-3.28, 4.62, 33.17], [-2.87, 2.49, 33.17], [-0.59, 1.35, 33.17], [-1.73, 1.92, 31.34], [0.22, 2.87, 31.34], [-2.13, 4.05, 31.34], [-3.25, 4.61, 29.65], [-2.66, 2.37, 29.45], [-0.33, 1.23, 29.56], [-2.2, 2.14, 27.33], [-0.37, 3.14, 27.44], [-2.65, 4.29, 27.67], [-3.72, 4.83, 26.05], [-3.39, 2.71, 25.77], [-0.98, 1.46, 25.63], [3.86, 8.78, 44.03], [-5.0, 11.28, 44.33], [-2.58, 10.07, 44.42], [-3.82, 10.69, 42.76], [-2.0, 11.71, 42.52], [-4.29, 12.86, 42.41], [-4.79, 13.11, 40.37], [-4.22, 10.89, 40.6], [-1.9, 9.73, 40.45], [-3.28, 10.41, 38.68], [-1.33, 11.37, 38.68], [-3.68, 12.55, 38.68], [-4.82, 13.12, 36.84], [-4.42, 10.98, 36.84], [-2.13, 9.84, 36.84], [-3.28, 10.41, 35.01], [-1.33, 11.37, 35.01], [-3.68, 12.55, 35.01], [-4.82, 13.12, 33.17], [-4.42, 10.98, 33.17], [-2.13, 9.84, 33.17], [-3.28, 10.41, 31.34], [-1.33, 11.37, 31.34], [-3.68, 12.55, 31.34], [-4.79, 13.1, 29.65], [-4.2, 10.85, 29.45], [-1.9, 9.73, 29.52], [-3.74, 10.6, 27.31], [-1.93, 11.68, 27.44], [-4.19, 12.79, 27.69], [3.93, 8.75, 26.15], [-4.89, 11.28, 25.69], [-2.56, 9.96, 25.67], [-0.77, 11.09, 44.03], [-0.37, 8.96, 44.33], [2.05, 7.75, 44.42], [0.82, 8.37, 42.76], [2.63, 9.39, 42.52], [0.34, 10.54, 42.41], [-0.16, 10.79, 40.37], [0.41, 8.57, 40.6], [2.73, 7.42, 40.45], [1.36, 8.1, 38.68], [3.31, 9.05, 38.68], [0.96, 10.23, 38.68], [-0.19, 10.8, 36.84], [0.22, 8.67, 36.84], [2.5, 7.52, 36.84], [1.36, 8.1, 35.01], [3.31, 9.05, 35.01], [0.96, 10.23, 35.01], [-0.19, 10.8, 33.17], [0.22, 8.67, 33.17], [2.5, 7.52, 33.17], [1.36, 8.1, 31.34], [3.31, 9.05, 31.34], [0.96, 10.23, 31.34], [-0.15, 10.78, 29.63], [0.43, 8.55, 29.44], [2.75, 7.39, 29.57], [0.86, 8.37, 27.31], [2.71, 9.37, 27.66], [0.37, 10.5, 27.61], [-0.75, 11.09, 25.9], [-0.27, 8.96, 25.67], [2.14, 7.82, 25.69]], "relaxed_positions_A": [[-2.32, 6.95, 6.78], [-4.64, 4.64, 6.78], [-4.63, 4.64, 10.04], [-2.31, 6.96, 10.03], [-2.32, 6.95, 13.33], [-4.63, 4.63, 13.33], [-4.63, 4.63, 16.6], [-2.32, 6.95, 16.6], [-2.3, 6.99, 19.94], [-4.81, 4.82, 19.8], [-5.33, 5.25, 22.99], [-1.87, 7.69, 23.19], [-2.32, 11.59, 6.78], [-4.64, 9.27, 6.78], [-4.63, 9.28, 10.04], [-2.31, 11.59, 10.03], [-2.32, 11.58, 13.33], [-4.63, 9.27, 13.33], [-4.63, 9.27, 16.6], [-2.32, 11.58, 16.6], [-2.13, 11.46, 19.89], [-4.6, 9.24, 20.04], [-4.48, 9.15, 23.46], [-1.54, 11.33, 23.16], [-6.95, 6.95, 6.78], [-0.0, 0.0, 6.78], [-9.26, 4.64, 10.04], [-6.95, 6.96, 10.03], [-6.95, 6.95, 13.33], [0.0, 0.0, 13.33], [0.0, 0.0, 16.6], [-6.95, 6.95, 16.6], [-7.12, 7.06, 19.87], [-4.6, 13.79, 19.97], [-4.16, 13.03, 23.04], [-8.06, 6.91, 23.16], [2.31, 6.95, 6.78], [-0.0, 4.64, 6.78], [0.01, 4.64, 10.04], [2.32, 6.96, 10.03], [2.32, 6.95, 13.33], [0.0, 4.63, 13.33], [0.0, 4.63, 16.6], [2.32, 6.95, 16.6], [2.35, 6.85, 19.83], [-0.05, 4.71, 19.79], [-0.44, 4.98, 23.1], [2.39, 6.35, 23.09], [-2.32, 2.32, 6.78], [-0.0, 9.27, 6.78], [0.01, 9.28, 10.04], [-2.31, 2.32, 10.03], [-2.32, 2.32, 13.33], [0.0, 9.27, 13.33], [0.0, 9.27, 16.6], [-2.32, 2.32, 16.6], [-2.34, 2.42, 19.88], [0.17, 9.21, 19.87], [1.03, 9.36, 23.19], [-2.94, 3.36, 22.79], [2.3, 5.69, 44.02], [-6.56, 8.2, 44.32], [-4.14, 6.99, 44.41], [-5.38, 7.6, 42.75], [-3.56, 8.63, 42.51], [-5.86, 9.77, 42.4], [-6.35, 10.03, 40.36], [-5.78, 7.81, 40.58], [-3.47, 6.65, 40.44], [-4.84, 7.33, 38.67], [-2.89, 8.29, 38.67], [-5.24, 9.46, 38.67], [-6.38, 10.03, 36.83], [-5.98, 7.9, 36.83], [-3.7, 6.76, 36.83], [-4.84, 7.33, 35.0], [-2.89, 8.29, 35.0], [-5.24, 9.46, 35.0], [-6.38, 10.03, 33.16], [-5.98, 7.9, 33.16], [-3.7, 6.76, 33.16], [-4.84, 7.33, 31.33], [-2.89, 8.29, 31.33], [-5.24, 9.46, 31.33], [-6.34, 10.01, 29.6], [-5.75, 7.79, 29.41], [-3.44, 6.63, 29.57], [-5.27, 7.55, 27.25], [-3.46, 8.5, 27.49], [-5.75, 9.74, 27.57], [2.4, 5.69, 25.92], [-6.39, 8.2, 25.64], [-4.05, 6.88, 25.54], [-2.33, 8.01, 44.02], [-1.93, 5.88, 44.32], [0.49, 4.67, 44.41], [-0.74, 5.29, 42.75], [1.07, 6.31, 42.51], [-1.22, 7.46, 42.4], [-1.72, 7.71, 40.36], [-1.15, 5.49, 40.58], [1.17, 4.33, 40.44], [-0.2, 5.01, 38.67], [1.74, 5.97, 38.67], [-0.61, 7.15, 38.67], [-1.75, 7.72, 36.83], [-1.34, 5.58, 36.83], [0.94, 4.44, 36.83], [-0.2, 5.01, 35.0], [1.74, 5.97, 35.0], [-0.61, 7.15, 35.0], [-1.75, 7.72, 33.16], [-1.34, 5.58, 33.16], [0.94, 4.44, 33.16], [-0.2, 5.01, 31.33], [1.74, 5.97, 31.33], [-0.61, 7.15, 31.33], [-1.71, 7.7, 29.6], [-1.11, 5.48, 29.43], [1.18, 4.32, 29.49], [-0.58, 5.2, 27.34], [1.2, 6.28, 27.49], [-1.1, 7.41, 27.58], [-2.18, 7.91, 25.9], [-1.78, 5.74, 25.75], [0.62, 4.62, 25.62], [0.76, 2.61, 44.02], [-8.11, 5.11, 44.32], [-5.69, 3.9, 44.41], [-6.92, 4.51, 42.75], [-5.11, 5.54, 42.51], [-7.4, 6.69, 42.4], [-7.9, 6.94, 40.36], [-7.33, 4.72, 40.58], [-5.01, 3.56, 40.44], [-6.38, 4.24, 38.67], [-4.43, 5.2, 38.67], [-6.78, 6.37, 38.67], [-7.93, 6.94, 36.83], [-7.52, 4.81, 36.83], [-5.24, 3.67, 36.83], [-6.38, 4.24, 35.0], [-4.43, 5.2, 35.0], [-6.78, 6.37, 35.0], [-7.93, 6.94, 33.16], [-7.52, 4.81, 33.16], [-5.24, 3.67, 33.16], [-6.38, 4.24, 31.33], [-4.43, 5.2, 31.33], [-6.78, 6.37, 31.33], [-7.88, 6.93, 29.59], [-7.28, 4.72, 29.42], [-5.0, 3.54, 29.53], [-6.79, 4.47, 27.3], [-4.95, 5.49, 27.55], [-7.29, 6.64, 27.53], [0.88, 2.52, 25.86], [-8.02, 4.97, 25.71], [-5.57, 3.94, 25.62], [-3.88, 4.92, 44.02], [-3.47, 2.79, 44.32], [-1.05, 1.58, 44.41], [-2.29, 2.2, 42.75], [-0.48, 3.22, 42.51], [-2.77, 4.37, 42.4], [-3.26, 4.62, 40.36], [-2.69, 2.4, 40.58], [-0.38, 1.24, 40.44], [-1.75, 1.92, 38.67], [0.2, 2.88, 38.67], [-2.15, 4.06, 38.67], [-3.29, 4.63, 36.83], [-2.89, 2.5, 36.83], [-0.61, 1.35, 36.83], [-1.75, 1.92, 35.0], [0.2, 2.88, 35.0], [-2.15, 4.06, 35.0], [-3.29, 4.63, 33.16], [-2.89, 2.5, 33.16], [-0.61, 1.35, 33.16], [-1.75, 1.92, 31.33], [0.2, 2.88, 31.33], [-2.15, 4.06, 31.33], [-3.26, 4.61, 29.62], [-2.67, 2.37, 29.44], [-0.34, 1.24, 29.55], [-2.19, 2.14, 27.32], [-0.35, 3.13, 27.45], [-2.63, 4.29, 27.65], [-3.71, 4.83, 26.03], [-3.39, 2.71, 25.78], [-0.99, 1.46, 25.63], [3.85, 8.78, 44.02], [-5.02, 11.29, 44.32], [-2.6, 10.08, 44.41], [-3.83, 10.69, 42.75], [-2.02, 11.72, 42.51], [-4.31, 12.86, 42.4], [-4.81, 13.12, 40.36], [-4.24, 10.9, 40.58], [-1.92, 9.74, 40.44], [-3.29, 10.42, 38.67], [-1.34, 11.38, 38.67], [-3.7, 12.55, 38.67], [-4.84, 13.12, 36.83], [-4.43, 10.99, 36.83], [-2.15, 9.85, 36.83], [-3.29, 10.42, 35.0], [-1.34, 11.38, 35.0], [-3.7, 12.55, 35.0], [-4.84, 13.12, 33.16], [-4.43, 10.99, 33.16], [-2.15, 9.85, 33.16], [-3.29, 10.42, 31.33], [-1.34, 11.38, 31.33], [-3.7, 12.55, 31.33], [-4.81, 13.11, 29.63], [-4.21, 10.85, 29.44], [-1.91, 9.73, 29.51], [-3.72, 10.6, 27.31], [-1.92, 11.67, 27.45], [-4.17, 12.78, 27.67], [3.93, 8.74, 26.15], [-4.89, 11.28, 25.68], [-2.57, 9.96, 25.67], [-0.79, 11.1, 44.02], [-0.38, 8.97, 44.32], [2.04, 7.76, 44.41], [0.8, 8.38, 42.75], [2.61, 9.4, 42.51], [0.32, 10.55, 42.4], [-0.18, 10.8, 40.36], [0.4, 8.58, 40.58], [2.71, 7.42, 40.44], [1.34, 8.1, 38.67], [3.29, 9.06, 38.67], [0.94, 10.24, 38.67], [-0.2, 10.81, 36.83], [0.2, 8.67, 36.83], [2.48, 7.53, 36.83], [1.34, 8.1, 35.0], [3.29, 9.06, 35.0], [0.94, 10.24, 35.0], [-0.2, 10.81, 33.16], [0.2, 8.67, 33.16], [2.48, 7.53, 33.16], [1.34, 8.1, 31.33], [3.29, 9.06, 31.33], [0.94, 10.24, 31.33], [-0.16, 10.78, 29.61], [0.42, 8.56, 29.44], [2.74, 7.39, 29.56], [0.87, 8.36, 27.31], [2.73, 9.35, 27.67], [0.38, 10.48, 27.59], [-0.75, 11.08, 25.89], [-0.27, 8.96, 25.67], [2.13, 7.83, 25.69]], "largest_force_eV_per_A": 0.042}, "notes_on_the_results": {"warnings": ["The joined cell has rearranged, moving an atom of Cl in RbCl by 1.3 Å, and another search could end elsewhere."]}, "run_times": ["structure search with the learned potential PET-MAD and D3 (258 atoms): 892 s on 16 vCPUs (AMD EPYC).", "r²SCAN+rVV10 potentials and edges of a bulk crystal in our DFT code, 2 runs (2 to 3 atoms): 3 to 4 s each on 16 vCPUs (AMD EPYC).", "HSE06 band edges of a bulk crystal in our DFT code, 2 runs (2 to 3 atoms): 5 to 7 s each on 16 vCPUs (AMD EPYC, Intel Xeon).", "r²SCAN+rVV10 relaxation of a slab in our DFT code, 3 runs (60 to 258 atoms): 51 to 626 s each on 16 vCPUs (Intel Xeon).", "r²SCAN+rVV10 single point of a slab in our DFT code, 3 runs (60 to 258 atoms): 33 to 228 s each on 16 vCPUs (Intel Xeon)."]}